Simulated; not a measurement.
{"material": "amorphous Al₅₉Sc₂₀Si₁₆Sr₅ oxide", "family": "silicate, aluminate and oxynitride glasses", "design": {"Al": 59, "Mg": 0, "Sr": 5, "La": 0, "Y": 0, "Sc": 20, "Ta": 0, "Ti": 0, "nitrogen": 0}, "nominal_atomic_percent": {"Al": 23.09, "Sc": 7.83, "Si": 6.26, "Sr": 1.96, "O": 60.86}, "method": "One small cell of this glass, which a learned potential quenched from the melt. r²SCAN in the DFT code relaxed the atoms without spin, in a cell whose volume the potential had set, and HSE06 was run on the result. A gap lies between a cell's highest filled and lowest empty levels at Γ, so tail and defect states count. The formation energy is from the elements' crystals and O₂ and N₂ molecules, with no correction. The quench is many orders of magnitude faster than any real melt's, and the glass has no hydrogen or pores, so a deposited film may be denser or lighter. This composition may crystallise or unmix when it is really melted.", "check_against_measurements": "None of these values has been checked against measurements.", "atoms_in_the_cell": {"Al": 18, "O": 48, "Sc": 6, "Si": 5, "Sr": 2}, "shows_crystalline_order": false, "formation_energy_ev_per_atom": -3.206, "r2scan_gap_ev": 4.013, "hse06_gap_ev": 5.111, "relaxation": {"converged": true, "steps": 5, "energy_change_ev": -0.084, "largest_force_left_ev_per_angstrom": 0.061}, "structure_from_the_learned_potential": {"cubic_cell_side_angstrom": 9.967, "positions_angstrom": {"Al": [[2.845, 0.366, 1.803], [7.774, 8.866, 3.632], [5.031, 7.531, 4.653], [0.249, 0.911, 4.265], [0.696, 1.965, 1.513], [3.509, 7.75, 0.199], [4.05, 0.678, 4.59], [5.357, 5.489, 6.905], [8.924, 6.494, 1.922], [0.203, 4.805, 7.112], [0.953, 8.512, 2.451], [3.013, 3.152, 3.396], [0.944, 5.683, 4.133], [5.68, 5.257, 2.604], [2.91, 6.408, 2.495], [6.007, 3.219, 4.571], [7.544, 3.63, 7.343], [1.969, 2.233, 6.473]], "O": [[3.055, 6.029, 0.743], [8.849, 2.387, 0.892], [9.333, 5.425, 3.411], [6.997, 6.575, 1.905], [4.572, 6.568, 3.152], [6.834, 9.477, 6.917], [5.273, 7.948, 0.221], [0.056, 2.309, 3.22], [4.686, 3.701, 3.477], [4.239, 0.701, 2.892], [2.226, 4.752, 3.346], [7.864, 8.001, 9.94], [6.012, 3.965, 6.23], [0.523, 1.335, 5.989], [7.084, 2.326, 3.464], [2.722, 1.25, 7.702], [1.688, 3.804, 7.181], [3.915, 3.061, 9.35], [1.696, 7.153, 3.56], [3.726, 0.584, 0.22], [0.766, 5.878, 8.491], [4.523, 5.293, 8.484], [8.689, 4.313, 6.124], [8.752, 4.898, 1.004], [6.794, 9.204, 2.147], [6.988, 6.246, 7.078], [8.652, 0.072, 4.647], [4.147, 8.989, 5.092], [1.425, 9.72, 3.76], [5.459, 4.406, 1.064], [2.488, 8.04, 8.768], [6.892, 4.807, 3.852], [9.363, 8.572, 7.641], [2.824, 8.435, 1.707], [4.389, 6.498, 5.919], [0.985, 3.466, 0.254], [0.969, 0.201, 1.28], [5.443, 1.465, 5.486], [2.894, 2.122, 4.927], [2.399, 2.194, 2.057], [9.136, 8.015, 2.982], [5.276, 1.137, 8.208], [0.428, 7.203, 1.138], [0.513, 6.039, 5.784], [6.546, 3.63, 8.818], [9.053, 3.84, 8.425], [7.561, 1.858, 7.023], [6.821, 7.704, 4.598]], "Sc": [[0.574, 7.748, 9.212], [8.882, 0.295, 6.64], [7.458, 7.911, 8.008], [8.034, 5.932, 5.122], [2.309, 4.75, 9.2], [8.456, 3.542, 2.837]], "Si": [[6.164, 0.997, 6.878], [6.645, 7.959, 1.077], [3.802, 1.451, 8.855], [9.329, 3.73, 0.041], [5.206, 4.16, 9.474]], "Sr": [[5.971, 1.492, 1.483], [2.251, 7.943, 6.203]]}}, "structure_relaxed_by_dft": {"cubic_cell_side_angstrom": 9.967, "positions_angstrom": {"Al": [[2.855, 0.372, 1.807], [7.763, 8.844, 3.614], [5.032, 7.54, 4.657], [0.257, 0.909, 4.271], [0.722, 1.97, 1.517], [3.492, 7.766, 0.2], [4.039, 0.67, 4.585], [5.372, 5.492, 6.905], [8.938, 6.493, 1.911], [0.2, 4.799, 7.104], [0.956, 8.525, 2.452], [3.021, 3.161, 3.399], [0.95, 5.692, 4.13], [5.692, 5.268, 2.614], [2.915, 6.426, 2.493], [6.016, 3.223, 4.575], [7.543, 3.618, 7.357], [1.961, 2.23, 6.476]], "O": [[3.029, 6.036, 0.736], [8.875, 2.407, 0.922], [9.336, 5.428, 3.411], [7.009, 6.571, 1.904], [4.578, 6.578, 3.148], [6.806, 9.485, 6.909], [5.264, 7.919, 0.21], [0.072, 2.31, 3.228], [4.697, 3.702, 3.487], [4.258, 0.681, 2.895], [2.228, 4.755, 3.356], [7.853, 8.007, 9.932], [6.014, 3.957, 6.246], [0.495, 1.331, 6.01], [7.098, 2.338, 3.461], [2.71, 1.276, 7.725], [1.686, 3.81, 7.169], [3.928, 3.066, 9.37], [1.693, 7.157, 3.551], [3.732, 0.576, 0.22], [0.765, 5.86, 8.492], [4.538, 5.301, 8.488], [8.681, 4.302, 6.122], [8.779, 4.908, 0.991], [6.783, 9.184, 2.136], [7.001, 6.253, 7.082], [8.639, 0.068, 4.627], [4.131, 8.987, 5.105], [1.434, 9.734, 3.762], [5.471, 4.43, 1.069], [2.454, 8.06, 8.777], [6.9, 4.808, 3.869], [9.312, 8.558, 7.616], [2.832, 8.438, 1.721], [4.394, 6.492, 5.916], [1.0, 3.476, 0.247], [0.993, 0.211, 1.278], [5.431, 1.462, 5.478], [2.874, 2.1, 4.92], [2.419, 2.189, 2.065], [9.142, 8.016, 2.975], [5.266, 1.14, 8.208], [0.425, 7.229, 1.116], [0.498, 6.037, 5.779], [6.554, 3.624, 8.841], [9.066, 3.811, 8.423], [7.548, 1.847, 7.014], [6.825, 7.685, 4.593]], "Sc": [[0.555, 7.747, 9.208], [8.844, 0.279, 6.608], [7.408, 7.932, 8.016], [8.054, 5.925, 5.105], [2.302, 4.75, 9.203], [8.489, 3.529, 2.825]], "Si": [[6.143, 1.003, 6.873], [6.637, 7.939, 1.064], [3.804, 1.464, 8.869], [9.343, 3.732, 0.044], [5.214, 4.17, 9.479]], "Sr": [[5.974, 1.484, 1.493], [2.26, 7.905, 6.205]]}}, "run_times": ["a learned potential's quench at 7 K/ps in LAMMPS, 4 melts to a run, 4 runs (401 atoms): 3,171 to 3,285 s each on 4 vCPUs (AMD EPYC).", "a learned potential's quench of 6 small cells in LAMMPS (79 atoms): 360 s on 4 vCPUs (AMD EPYC).", "r²SCAN relaxation, 6 runs (77 to 82 atoms): 17 to 77 s each on 16 vCPUs (AMD EPYC).", "r²SCAN single point, 6 runs (77 to 82 atoms): 6 to 11 s each on 16 vCPUs (AMD EPYC).", "HSE06 single point, 6 runs (77 to 82 atoms): 15 to 24 s each on 16 vCPUs (AMD EPYC, Intel Xeon)."]}